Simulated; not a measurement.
{"series": "Diffusion of Al along the Σ13 (510)[001] symmetric tilt boundary of metals", "what_changes": "the host", "about": "These values are gathered from the members' own records, and the series may have further members that aren't given here. A pair of members is compared in the methods that have both. The methods disagree on it if two put it in opposite orders, each by more than any stated margin, and it's otherwise too close to tell if one is within that margin. Signs are counted likewise. A percentage is null where the mean size is within the margin. Agreement between methods doesn't show that they're right.", "quantities": [{"quantity": "activation energy in the easiest direction, in eV", "methods_and_checks": ["r²SCAN forms and saddles in the DFT code, from a learned potential's search, with the other methods as single points on those structures, scaled to their own lattices. They're at 0 K, with one defect in a small periodic cell. Each activation energy counts from the lowest state in its own cell, so a boundary that binds the mover can have a higher one than the crystal and still carry more. H, B, C, N and O were made to travel only as interstitials. This sort missed its lab check, of activation energies in metals. Differences between guests in one metal were off by 0.41 eV, or 148% of their measured size. Differences between metals' self-diffusion were off by 0.50 eV, or 54% of their measured size. Most guests' measurements are of the triple product, which includes segregation, and were compared with the route's top over the guest in the perfect crystal. The median of three of our higher-energy boundaries stood for a polycrystal. Each was taken in its easiest direction, though a real polycrystal needs the harder ones too."], "members": [{"member": "Cu (fcc)", "r²SCAN": 0.73, "PBEsol": 0.79, "RPBE": 0.54}, {"member": "Mo (bcc)", "r²SCAN": 2.64, "PBEsol": 2.59, "RPBE": 2.39}], "agreement": {"margin": 0.05, "all methods": {"on_each_member's_sign": {"agree": 2, "disagree": 0}, "on_each_pair's_order": {"agree": 1, "disagree": 0}}, "PBEsol against r²SCAN": {"on_each_member's_sign": {"agree": 2, "disagree": 0}, "on_each_pair's_order": {"agree": 1, "disagree": 0}, "mean_difference": 0.005, "mean_absolute_difference_as_percent_of_the_mean_size": 3.3, "mean_absolute_difference_in_changes_between_members_as_percent_of_their_mean_size": 5.8}, "RPBE against r²SCAN": {"on_each_member's_sign": {"agree": 2, "disagree": 0}, "on_each_pair's_order": {"agree": 1, "disagree": 0}, "mean_difference": -0.22, "mean_absolute_difference_as_percent_of_the_mean_size": 13.1, "mean_absolute_difference_in_changes_between_members_as_percent_of_their_mean_size": 3.1}}}, {"quantity": "segregation energy of the lowest state, in eV (negative where it's bound)", "methods_and_checks": ["r²SCAN forms and saddles in the DFT code, from a learned potential's search, with the other methods as single points on those structures, scaled to their own lattices. They're at 0 K, with one defect in a small periodic cell. Each activation energy counts from the lowest state in its own cell, so a boundary that binds the mover can have a higher one than the crystal and still carry more. H, B, C, N and O were made to travel only as interstitials. This sort missed its lab check, of activation energies in metals. Differences between guests in one metal were off by 0.41 eV, or 148% of their measured size. Differences between metals' self-diffusion were off by 0.50 eV, or 54% of their measured size. Most guests' measurements are of the triple product, which includes segregation, and were compared with the route's top over the guest in the perfect crystal. The median of three of our higher-energy boundaries stood for a polycrystal. Each was taken in its easiest direction, though a real polycrystal needs the harder ones too."], "members": [{"member": "Cu (fcc)", "r²SCAN": -0.18, "PBEsol": -0.25, "RPBE": -0.09}, {"member": "Mo (bcc)", "r²SCAN": -0.3, "PBEsol": -0.25, "RPBE": -0.27}], "agreement": {"margin": 0.05, "all methods": {"on_each_member's_sign": {"agree": 2, "disagree": 0}, "on_each_pair's_order": {"agree": 0, "disagree": 0, "too_close_to_tell": 1}}, "PBEsol against r²SCAN": {"on_each_member's_sign": {"agree": 2, "disagree": 0}, "on_each_pair's_order": {"agree": 0, "disagree": 0, "too_close_to_tell": 1}, "mean_difference": -0.01, "mean_absolute_difference_as_percent_of_the_mean_size": 25.0, "mean_absolute_difference_in_changes_between_members_as_percent_of_their_mean_size": 100.0}, "RPBE against r²SCAN": {"on_each_member's_sign": {"agree": 2, "disagree": 0}, "on_each_pair's_order": {"agree": 1, "disagree": 0}, "mean_difference": 0.06, "mean_absolute_difference_as_percent_of_the_mean_size": 25.0, "mean_absolute_difference_in_changes_between_members_as_percent_of_their_mean_size": 50.0}}}, {"quantity": "activation energy in the easiest direction less the perfect crystal's, in eV", "methods_and_checks": ["r²SCAN forms and saddles in the DFT code, from a learned potential's search, with the other methods as single points on those structures, scaled to their own lattices. They're at 0 K, with one defect in a small periodic cell. Each activation energy counts from the lowest state in its own cell, so a boundary that binds the mover can have a higher one than the crystal and still carry more. H, B, C, N and O were made to travel only as interstitials. This sort missed its lab check, of activation energies in metals. Differences between guests in one metal were off by 0.41 eV, or 148% of their measured size. Differences between metals' self-diffusion were off by 0.50 eV, or 54% of their measured size. Most guests' measurements are of the triple product, which includes segregation, and were compared with the route's top over the guest in the perfect crystal. The median of three of our higher-energy boundaries stood for a polycrystal. Each was taken in its easiest direction, though a real polycrystal needs the harder ones too."], "members": [{"member": "Cu (fcc)", "r²SCAN": -1.15, "PBEsol": -1.19, "RPBE": -1.09}, {"member": "Mo (bcc)", "r²SCAN": -1.81, "PBEsol": -1.68, "RPBE": -1.6}], "agreement": {"margin": 0.05, "all methods": {"on_each_member's_sign": {"agree": 2, "disagree": 0}, "on_each_pair's_order": {"agree": 1, "disagree": 0}}, "PBEsol against r²SCAN": {"on_each_member's_sign": {"agree": 2, "disagree": 0}, "on_each_pair's_order": {"agree": 1, "disagree": 0}, "mean_difference": 0.045, "mean_absolute_difference_as_percent_of_the_mean_size": 5.7, "mean_absolute_difference_in_changes_between_members_as_percent_of_their_mean_size": 25.8}, "RPBE against r²SCAN": {"on_each_member's_sign": {"agree": 2, "disagree": 0}, "on_each_pair's_order": {"agree": 1, "disagree": 0}, "mean_difference": 0.135, "mean_absolute_difference_as_percent_of_the_mean_size": 9.1, "mean_absolute_difference_in_changes_between_members_as_percent_of_their_mean_size": 22.7}}}, {"quantity": "activation energy of that mover's dilute flux in the easiest direction less the perfect crystal's, in eV (with the segregation energy counted)", "methods_and_checks": ["r²SCAN forms and saddles in the DFT code, from a learned potential's search, with the other methods as single points on those structures, scaled to their own lattices. They're at 0 K, with one defect in a small periodic cell. Each activation energy counts from the lowest state in its own cell, so a boundary that binds the mover can have a higher one than the crystal and still carry more. H, B, C, N and O were made to travel only as interstitials. This sort missed its lab check, of activation energies in metals. Differences between guests in one metal were off by 0.41 eV, or 148% of their measured size. Differences between metals' self-diffusion were off by 0.50 eV, or 54% of their measured size. Most guests' measurements are of the triple product, which includes segregation, and were compared with the route's top over the guest in the perfect crystal. The median of three of our higher-energy boundaries stood for a polycrystal. Each was taken in its easiest direction, though a real polycrystal needs the harder ones too."], "members": [{"member": "Cu (fcc)", "r²SCAN": -1.33, "PBEsol": -1.45, "RPBE": -1.18}, {"member": "Mo (bcc)", "r²SCAN": -2.11, "PBEsol": -1.93, "RPBE": -1.86}], "agreement": {"margin": 0.05, "all methods": {"on_each_member's_sign": {"agree": 2, "disagree": 0}, "on_each_pair's_order": {"agree": 1, "disagree": 0}}, "PBEsol against r²SCAN": {"on_each_member's_sign": {"agree": 2, "disagree": 0}, "on_each_pair's_order": {"agree": 1, "disagree": 0}, "mean_difference": 0.03, "mean_absolute_difference_as_percent_of_the_mean_size": 8.7, "mean_absolute_difference_in_changes_between_members_as_percent_of_their_mean_size": 38.5}, "RPBE against r²SCAN": {"on_each_member's_sign": {"agree": 2, "disagree": 0}, "on_each_pair's_order": {"agree": 1, "disagree": 0}, "mean_difference": 0.2, "mean_absolute_difference_as_percent_of_the_mean_size": 11.6, "mean_absolute_difference_in_changes_between_members_as_percent_of_their_mean_size": 12.8}}}]}